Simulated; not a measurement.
{"series": "Wet etching by OH⁻, with 3 further water molecules: MH₂–M′ in a ten-atom cage, as on a (100) face", "what_changes": "the elements", "about": "These values are gathered from the members' own records, and the series may have further members that aren't given here. A pair of members is compared in the methods that have both. The methods disagree on it if two put it in opposite orders, each by more than any stated margin, and it's otherwise too close to tell if one is within that margin. Signs are counted likewise. A percentage is null where the mean size is within the margin. Agreement between methods doesn't show that they're right.", "quantities": [{"quantity": "the free-energy barrier at 25 °C, in kJ/mol, as the largest rise from the separate reactants, their complex or an intermediate", "methods_and_checks": ["Each cluster is a free molecule, whose name gives the bond that breaks after a dash, or as atoms 1 and 2 of its SMILES, and one step's rate isn't a film's etch rate. The functionals' values are def2-TZVPD single points by PySCF 2.15.1, in SMD water unless another continuum is named, on B3LYP-D4's structures, which a learned potential proposed, and with B3LYP-D4's vibrations. Any CCSD(T) is Psi4 1.11's DLPNO, with MP2's correction to the basis limit and ωB97M-V's solvation. The separate reactants are the cluster alone, and the etchant with its waters, each at 1 mol/L but for water, which is pure. Every method's barrier is along the path whose top is the lowest found by ωB97M-V, though it may start from a minimum beside that path, and every method's highest free energy is on that same path, which needn't be the lowest by the other methods. These calculations missed their check against measurements. ωB97M-V's barriers are 13 kJ/mol (17%) off on average for molecules in water, and order 49 of 53 clearly different pairs rightly, but its differences are about as far off as the measured ones are large. Against films' etch rates it's 27 kJ/mol (30%) off for Si, Ge and their compounds, and 44 (54%) too low for metals' oxides. It orders only 24 of 35 clear pairs of films rightly, and wrongly makes nitride faster than silica in dilute HF, and Ge slower than Si in H₂O₂.", "Water's own path also runs in such a bath, so a barrier above water's doesn't mean that this etchant slows the step."], "members": [{"member": "SiH₂–Si on an edge of a ten-atom cage cut from silicon and capped with H, as on a (100) face", "note": "Associative.", "ωB97M-V": 50.3, "PBE0-D3(BJ)": 57.7, "r²SCAN-D4": 52.5, "LC-ωPBE-D3(BJ)": 67.5, "ωB97M-V in C-PCM": 45.2}, {"member": "SiH₂–Ge on an edge of a ten-atom cage cut from silicon and capped with H, as on a (100) face, with Si elsewhere", "note": "Direct.", "ωB97M-V": 52.2, "PBE0-D3(BJ)": 52.0, "r²SCAN-D4": 47.9, "LC-ωPBE-D3(BJ)": 59.3, "ωB97M-V in C-PCM": 49.2}, {"member": "GeH₂–Si on an edge of a ten-atom cage cut from silicon and capped with H, as on a (100) face, with Si elsewhere", "note": "Direct.", "ωB97M-V": 116.3, "PBE0-D3(BJ)": 114.0, "r²SCAN-D4": 103.2, "LC-ωPBE-D3(BJ)": 131.5, "ωB97M-V in C-PCM": 111.0}, {"member": "GeH₂–Ge on an edge of a ten-atom cage cut from germanium and capped with H, as on a (100) face", "note": "Direct.", "ωB97M-V": 116.0, "PBE0-D3(BJ)": 113.5, "r²SCAN-D4": 96.5, "LC-ωPBE-D3(BJ)": 128.0, "ωB97M-V in C-PCM": 105.2}], "agreement": {"margin": 4.0, "all methods": {"on_each_member's_sign": {"agree": 4, "disagree": 0}, "on_each_pair's_order": {"agree": 4, "disagree": 0, "too_close_to_tell": 2}}, "PBE0-D3(BJ) against ωB97M-V": {"on_each_member's_sign": {"agree": 4, "disagree": 0}, "on_each_pair's_order": {"agree": 4, "disagree": 0, "too_close_to_tell": 2}, "mean_difference": 0.6, "mean_absolute_difference_as_percent_of_the_mean_size": 3.7, "mean_absolute_difference_in_changes_between_members_as_percent_of_their_mean_size": 12.1}, "r²SCAN-D4 against ωB97M-V": {"on_each_member's_sign": {"agree": 4, "disagree": 0}, "on_each_pair's_order": {"agree": 4, "disagree": 0, "too_close_to_tell": 2}, "mean_difference": -8.67, "mean_absolute_difference_as_percent_of_the_mean_size": 11.7, "mean_absolute_difference_in_changes_between_members_as_percent_of_their_mean_size": 28.2}, "LC-ωPBE-D3(BJ) against ωB97M-V": {"on_each_member's_sign": {"agree": 4, "disagree": 0}, "on_each_pair's_order": {"agree": 4, "disagree": 0, "too_close_to_tell": 2}, "mean_difference": 12.9, "mean_absolute_difference_as_percent_of_the_mean_size": 15.4, "mean_absolute_difference_in_changes_between_members_as_percent_of_their_mean_size": 12.8}, "ωB97M-V in C-PCM against ωB97M-V": {"on_each_member's_sign": {"agree": 4, "disagree": 0}, "on_each_pair's_order": {"agree": 4, "disagree": 0, "too_close_to_tell": 2}, "mean_difference": -6.05, "mean_absolute_difference_as_percent_of_the_mean_size": 7.2, "mean_absolute_difference_in_changes_between_members_as_percent_of_their_mean_size": 9.0}}}, {"quantity": "the path's highest free energy above the separate reactants at 25 °C, in kJ/mol", "methods_and_checks": ["Each cluster is a free molecule, whose name gives the bond that breaks after a dash, or as atoms 1 and 2 of its SMILES, and one step's rate isn't a film's etch rate. The functionals' values are def2-TZVPD single points by PySCF 2.15.1, in SMD water unless another continuum is named, on B3LYP-D4's structures, which a learned potential proposed, and with B3LYP-D4's vibrations. Any CCSD(T) is Psi4 1.11's DLPNO, with MP2's correction to the basis limit and ωB97M-V's solvation. The separate reactants are the cluster alone, and the etchant with its waters, each at 1 mol/L but for water, which is pure. Every method's barrier is along the path whose top is the lowest found by ωB97M-V, though it may start from a minimum beside that path, and every method's highest free energy is on that same path, which needn't be the lowest by the other methods. These calculations missed their check against measurements. ωB97M-V's barriers are 13 kJ/mol (17%) off on average for molecules in water, and order 49 of 53 clearly different pairs rightly, but its differences are about as far off as the measured ones are large. Against films' etch rates it's 27 kJ/mol (30%) off for Si, Ge and their compounds, and 44 (54%) too low for metals' oxides. It orders only 24 of 35 clear pairs of films rightly, and wrongly makes nitride faster than silica in dilute HF, and Ge slower than Si in H₂O₂.", "Water's own path also runs in such a bath, so a barrier above water's doesn't mean that this etchant slows the step."], "members": [{"member": "SiH₂–Si on an edge of a ten-atom cage cut from silicon and capped with H, as on a (100) face", "ωB97M-V": 50.3, "PBE0-D3(BJ)": 57.7, "r²SCAN-D4": 52.5, "LC-ωPBE-D3(BJ)": 67.5, "ωB97M-V in C-PCM": 45.2}, {"member": "SiH₂–Ge on an edge of a ten-atom cage cut from silicon and capped with H, as on a (100) face, with Si elsewhere", "ωB97M-V": 52.2, "PBE0-D3(BJ)": 52.0, "r²SCAN-D4": 47.9, "LC-ωPBE-D3(BJ)": 59.3, "ωB97M-V in C-PCM": 49.2}, {"member": "GeH₂–Si on an edge of a ten-atom cage cut from silicon and capped with H, as on a (100) face, with Si elsewhere", "ωB97M-V": 116.3, "PBE0-D3(BJ)": 114.0, "r²SCAN-D4": 103.2, "LC-ωPBE-D3(BJ)": 131.5, "ωB97M-V in C-PCM": 111.0}, {"member": "GeH₂–Ge on an edge of a ten-atom cage cut from germanium and capped with H, as on a (100) face", "ωB97M-V": 116.0, "PBE0-D3(BJ)": 113.5, "r²SCAN-D4": 96.5, "LC-ωPBE-D3(BJ)": 128.0, "ωB97M-V in C-PCM": 105.2}], "agreement": {"margin": 4.0, "all methods": {"on_each_member's_sign": {"agree": 4, "disagree": 0}, "on_each_pair's_order": {"agree": 4, "disagree": 0, "too_close_to_tell": 2}}, "PBE0-D3(BJ) against ωB97M-V": {"on_each_member's_sign": {"agree": 4, "disagree": 0}, "on_each_pair's_order": {"agree": 4, "disagree": 0, "too_close_to_tell": 2}, "mean_difference": 0.6, "mean_absolute_difference_as_percent_of_the_mean_size": 3.7, "mean_absolute_difference_in_changes_between_members_as_percent_of_their_mean_size": 12.1}, "r²SCAN-D4 against ωB97M-V": {"on_each_member's_sign": {"agree": 4, "disagree": 0}, "on_each_pair's_order": {"agree": 4, "disagree": 0, "too_close_to_tell": 2}, "mean_difference": -8.67, "mean_absolute_difference_as_percent_of_the_mean_size": 11.7, "mean_absolute_difference_in_changes_between_members_as_percent_of_their_mean_size": 28.2}, "LC-ωPBE-D3(BJ) against ωB97M-V": {"on_each_member's_sign": {"agree": 4, "disagree": 0}, "on_each_pair's_order": {"agree": 4, "disagree": 0, "too_close_to_tell": 2}, "mean_difference": 12.9, "mean_absolute_difference_as_percent_of_the_mean_size": 15.4, "mean_absolute_difference_in_changes_between_members_as_percent_of_their_mean_size": 12.8}, "ωB97M-V in C-PCM against ωB97M-V": {"on_each_member's_sign": {"agree": 4, "disagree": 0}, "on_each_pair's_order": {"agree": 4, "disagree": 0, "too_close_to_tell": 2}, "mean_difference": -6.05, "mean_absolute_difference_as_percent_of_the_mean_size": 7.2, "mean_absolute_difference_in_changes_between_members_as_percent_of_their_mean_size": 9.0}}}]}